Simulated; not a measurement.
{"formula": "YAg4Al8", "space_group": "I4/mmm", "property": "Bader charges", "method": {"name": "r²SCAN, with Bader's analysis of the density", "program": "our DFT code", "known_error": "In our tests on over 100 crystals, our DFT code's and VASP's mean charges of an element differed by 0.01 e in the median, and by about 0.3 e at most, in perchlorates, where our DFT code's match a calculation with all the electrons."}, "notes": ["Sites are numbered by element in the order of the structure's list, and are given only where an element's atoms differ by 0.05 e or more.", "A Bader charge is not an oxidation state: in a salt it's usually smaller, and in an alloy it also counts how the atoms share the space.", "Our own script averages the atoms' charges, and gives any maximum of the density on a bond between two like atoms of a non-metal or metalloid to those atoms.", "Electrons between the atoms, as in an electride, count as an atom's unless the density has a maximum there."], "values": {"mean_charges_e": {"Y": 1.55, "Ag": -1.49, "Al": 0.55}, "charges_of_unlike_sites_e": {"Al1": 0.41, "Al2": 0.68}, "mean_basin_volumes_Å3": {"Y": 17.1, "Ag": 23.0, "Al": 14.6}}, "structure": {"cell": {"a": 9.089, "c": 5.459}, "sites": [["Y", "2a", 0, 0, 0], ["Ag", "8f", 0.25, 0.25, 0.25], ["Al", "8i", 0.3538, 0, 0], ["Al", "8j", 0.2836, 0.5, 0]], "relaxed_in": "r²SCAN", "starting_structure": "a guess, made by putting other elements into another crystal's structure, and relaxing or resizing it with learned potentials"}, "ground_state": {"method": "r²SCAN", "program": "our DFT code", "energy_above_hull_meV_per_atom": 25, "magnetic_order": "none"}, "run_times": {"this_property": ["Our DFT code, r²SCAN single point with Bader charges (13 atoms, 384 k-points): 32 s on 4 vCPUs (AMD EPYC)."]}}